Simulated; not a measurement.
{"formula": "LaPt4In", "space_group": "Cmmm", "property": "Bader charges", "method": {"name": "r²SCAN, with Bader's analysis of the density", "program": "our DFT code", "known_error": "In our tests on over 100 crystals, our DFT code's and VASP's mean charges of an element differed by 0.01 e in the median, and by about 0.3 e at most, in perchlorates, where our DFT code's match a calculation with all the electrons."}, "notes": ["A Bader charge is not an oxidation state: in a salt it's usually smaller, and in an alloy it also counts how the atoms share the space.", "Our own script averages the atoms' charges, and gives any maximum of the density on a bond between two like atoms of a non-metal or metalloid to those atoms.", "Electrons between the atoms, as in an electride, count as an atom's unless the density has a maximum there.", "The values leave out spin–orbit coupling."], "values": {"mean_charges_e": {"La": 1.73, "Pt": -0.63, "In": 0.77}, "mean_basin_volumes_Å3": {"La": 20.9, "Pt": 20.2, "In": 15.9}}, "structure": {"cell": {"a": 5.577, "b": 9.328, "c": 4.512}, "sites": [["La", "2a", 0, 0, 0], ["Pt", "4f", 0.25, 0.25, 0.5], ["Pt", "4i", 0, 0.3256, 0], ["In", "2c", 0.5, 0, 0.5]], "relaxed_in": "r²SCAN", "starting_structure": "a guess, made by putting other elements into a known structure and scaling its cell"}, "ground_state": {"method": "r²SCAN", "program": "our DFT code", "energy_above_hull_meV_per_atom": 0, "magnetic_order": "none"}, "run_times": {"this_property": ["Our DFT code, r²SCAN single point with Bader charges (6 atoms, 756 k-points): 52 s on 4 vCPUs (Intel Xeon)."]}}